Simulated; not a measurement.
{"formula": "Ba2GeN2", "space_group": "Cmce", "property": "plasma frequency and Fermi velocity", "method": {"name": "r²SCAN", "program": "The DFT code and BoltzTraP2 26.3.1", "known_error": "In our tests on 28 metals, its plasma frequencies missed the measured ones by 13% in the median and were mostly too high, most of all in the magnets Fe and FeSn, at 1.7 and 2.6 times the measured."}, "notes": ["BoltzTraP2 interpolated the bands from 4390 irreducible k-points. The sums over the Fermi surface are at 300 K, without spin–orbit coupling. The plasma frequency is Drude's, unscreened. All electrons are taken to have one mean free path λ, which isn't calculated. Correlations that make electrons heavier are left out."], "caution": "Some of these results are doubtful; see the notes after them.", "structure": {"cell": {"a": 5.857, "b": 11.849, "c": 12.926}, "sites": [["Ba", "8f", 0, 0.0486, 0.1438], ["Ba", "8f", 0, 0.1453, 0.5628], ["Ge", "8f", 0, 0.2415, 0.3275], ["N", "8f", 0, 0.0876, 0.3596], ["N", "8f", 0, 0.164, 0.9416]], "relaxed_in": "r²SCAN", "starting_structure": "a guess, made by putting other elements into another crystal's structure, and relaxing or resizing it with learned potentials"}, "values": {"plasma_frequency_eV": 0.74, "rms_fermi_velocity_1e5_m_per_s": 2.81, "resistivity_times_mean_free_path_1e-16_ohm_m2": 262, "lowest_plasma_frequency_eV": 0.37, "highest_plasma_frequency_eV": 1.05, "resistivity_times_mean_free_path_along_best_axis_1e-16_ohm_m2": 143, "resistivity_times_mean_free_path_along_worst_axis_1e-16_ohm_m2": 763}, "ground_state": {"method": "r²SCAN", "program": "dft", "energy_above_hull_meV_per_atom": 38, "magnetic_order": "none"}, "notes_on_the_results": {"notes": ["The plasma frequency is 1.05 eV along a, 0.65 along c and 0.37 along b, with a root mean square of 0.74. On their own k-mesh, these sums have 0.060 states per eV and atom at the Fermi level.", "The resistivity times λ is 143 × 10⁻¹⁶ Ω m² along a, 320 along c and 763 along b, with a harmonic mean of 262.", "In this method it has few carriers, whose number rests on a slight overlap of the bands, so these figures are only rough.", "The remaining notes are on the crystal's structure and ground state.", "The ground state's bands, in r²SCAN, touch or overlap only slightly, and that functional can close a real gap."]}, "run_times": {"this_property": ["r²SCAN single point with band energies, 14 runs (20 atoms, 147 k-points): from 19 s (bands at 40 k-points) to 2.3 min (bands at 1,464 k-points) on 16 vCPUs (AMD EPYC), summing to 14 min.", "BoltzTraP2, band interpolation and Boltzmann transport, 5 runs (20 atoms, 4 bands): from 2 s (40 irreducible k-points) to 12 s (1,542 irreducible k-points) on 4 vCPUs (AMD EPYC), summing to 21 s.", "BoltzTraP2, band interpolation and Boltzmann transport (20 atoms, 4 bands, 4,390 irreducible k-points): 64 s on 32 vCPUs (AMD EPYC).", "Together these used 4.3 vCPU-hours."]}}